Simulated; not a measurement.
{"formula": "LiCa3P2H", "space_group": "Pnma", "property": "Bader charges", "method": {"name": "r²SCAN, with Bader's analysis of the density", "program": "our DFT code", "known_error": "In our tests on over 100 crystals, our DFT code's and VASP's mean charges of an element differed by 0.01 e in the median, and by about 0.3 e at most, in perchlorates, where our DFT code's match a calculation with all the electrons."}, "notes": ["Sites are numbered by element in the order of the structure's list, and are given only where an element's atoms differ by 0.05 e or more.", "A Bader charge is not an oxidation state: in a salt it's usually smaller, and in an alloy it also counts how the atoms share the space.", "Our own script averages the atoms' charges, and gives any maximum of the density on a bond between two like atoms of a non-metal or metalloid to those atoms.", "The remaining notes are on the crystal's structure and ground state.", "The gap in r²SCAN is typically 20 to 30% too narrow, by our tests."], "structure": {"cell": {"a": 11.145, "b": 4.163, "c": 11.678}, "sites": [["Li", "4c", 0.1325, 0.25, 0.1401], ["Ca", "4c", 0.0611, 0.25, 0.3792], ["Ca", "4c", 0.206, 0.25, 0.7015], ["Ca", "4c", 0.3666, 0.25, 0.4395], ["P", "4c", 0.3159, 0.25, 0.0151], ["P", "4c", 0.4794, 0.25, 0.675], ["H", "4c", 0.2396, 0.25, 0.2793]], "relaxed_in": "r²SCAN", "starting_structure": "a guess, made by putting other elements into another crystal's structure, and relaxing or resizing it with learned potentials"}, "values": {"mean_charges_e": {"Li": 0.84, "Ca": 1.43, "P": -2.16, "H": -0.79}, "charges_of_unlike_sites_e": {"P1": -2.13, "P2": -2.2}, "mean_basin_volumes_Å3": {"Li": 3.4, "Ca": 14.2, "P": 39.1, "H": 11.2}}, "ground_state": {"method": "r²SCAN", "program": "our DFT code", "energy_above_hull_meV_per_atom": 0, "magnetic_order": "none"}, "run_times": {"this_property": ["Our DFT code, r²SCAN single point with Bader charges (28 atoms, 84 k-points): 14 s on 16 vCPUs (Intel Xeon)."]}}